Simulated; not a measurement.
{"series": "Reactions with BH3 in the gas: exchange of ligands, by its B–H, at a precursor's Me-amd", "what_changes": "the precursor, which may be a fragment of one or the product of its earlier exchanges, and may never have been made", "about": "These values are gathered from the members' own records, and the series may have further members that aren't given here. A pair of members is compared in the methods that have both. The methods disagree on it if two put it in opposite orders, each by more than any stated margin, and it's otherwise too close to tell if one is within that margin. Signs are counted likewise. A percentage is null where the mean size is within the margin. Agreement between methods doesn't show that they're right.", "quantities": [{"quantity": "the reaction's enthalpy at 298 K, in kJ/mol", "methods_and_checks": ["Single points in def2-TZVPD in PySCF, on ωB97X-D3(BJ) structures (or in a few cases ωB97X-V's) that the learned potential OrbMol-v2 proposed, with harmonic thermal terms. Each is one reaction of free molecules in the gas, which was listed by rule, and the pair may react faster in another way. Against measurements on small molecules, ωB97M-V missed three of our five marks. Its reaction enthalpies are off by 7 kJ/mol on average (8%) in 27 cases with no transition metal, which passed, and by 20 (24%) in 14 with one, which missed. Its 16 rates of abstraction are off threefold on average, which passed. Its 12 other rates are off twentyfold, and their changes between like cases by 106%, which missed. The worst are its only two of transition metals: Ti(NMe2)4 with NH3 is ten million times too slow, for no known reason, and Fe(CO)4 with H2, which changes spin, 20,000 times too fast. Its 20 activation energies are off by 7 kJ/mol (42%), which missed. In that order CCSD(T), which lacks that Ti case, is off by 6%, 16%, elevenfold, eightfold and 21%. Four more cases have no calculated rate. Nearly all the rates are of silanes and germanes, and none is of Mo, W, Ru, Rh or Ir, nor of an exchange between centres, a silylation, an addition to an oxo or a transfer of O."], "members": [{"member": "Co(Me-amd)2 + BH3 → CoH(Me-amd) + BH2N(C(CH3)(NCH3))(CH3) (Me-amd is N,N'-dimethylacetamidinate, C4H9N2) (Co(Me-amd)2 as a quartet) (CoH(Me-amd) as a quartet)", "note": "Its own record has doubts.", "ωB97M-V": -2.9, "PW6B95-D3(BJ)": -15.2, "PBE0-D3(BJ)": -19.6, "r²SCAN-D4": -5.2}, {"member": "Cu(Me-amd) + BH3 → CuH + BH2N(C(CH3)(NCH3))(CH3) (Me-amd is N,N'-dimethylacetamidinate, C4H9N2)", "note": "Its own record has doubts.", "ωB97M-V": -98.0, "PW6B95-D3(BJ)": -109.1, "PBE0-D3(BJ)": -114.6, "r²SCAN-D4": -105.7}, {"member": "Ir(Me-amd)(CO)2 + BH3 → IrH(CO)2 + BH2N(C(CH3)(NCH3))(CH3) (Me-amd is N,N'-dimethylacetamidinate, C4H9N2)", "note": "Its own record has doubts.", "ωB97M-V": 31.4, "PW6B95-D3(BJ)": 17.2, "PBE0-D3(BJ)": 19.6, "r²SCAN-D4": 28.8}, {"member": "Ni(Me-amd)2 + BH3 → NiH(Me-amd) + BH2N(C(CH3)(NCH3))(CH3) (Me-amd is N,N'-dimethylacetamidinate, C4H9N2) (NiH(Me-amd) as a triplet)", "note": "Its own record has doubts.", "ωB97M-V": -3.7, "PW6B95-D3(BJ)": -9.0, "PBE0-D3(BJ)": -20.6, "r²SCAN-D4": 6.6}, {"member": "Rh(Me-amd)(CO)2 + BH3 → RhH(CO)2 + BH2N(C(CH3)(NCH3))(CH3) (Me-amd is N,N'-dimethylacetamidinate, C4H9N2)", "note": "Its own record has doubts.", "ωB97M-V": -16.0, "PW6B95-D3(BJ)": -27.1, "PBE0-D3(BJ)": -25.1, "r²SCAN-D4": -1.5}, {"member": "Ru(Me-amd)2(CO)2 + BH3 → RuH(Me-amd)(CO)2 + BH2N(C(CH3)(NCH3))(CH3) (Me-amd is N,N'-dimethylacetamidinate, C4H9N2)", "note": "Its own record has doubts.", "ωB97M-V": -77.9, "PW6B95-D3(BJ)": -90.2, "PBE0-D3(BJ)": -94.1, "r²SCAN-D4": -83.9}, {"member": "Sc(Me-amd)3 + BH3 → ScH(Me-amd)2 + BH2N(C(CH3)(NCH3))(CH3) (Me-amd is N,N'-dimethylacetamidinate, C4H9N2)", "note": "Its own record has doubts.", "ωB97M-V": 46.7, "PW6B95-D3(BJ)": 33.0, "PBE0-D3(BJ)": 30.0, "r²SCAN-D4": 43.5}, {"member": "Sc(Me-amd)Cp2 + BH3 → ScHCp2 + BH2N(C(CH3)(NCH3))(CH3) (Me-amd is N,N'-dimethylacetamidinate, C4H9N2) (Cp is cyclopentadienyl, C5H5)", "note": "Its own record has doubts.", "ωB97M-V": 55.7, "PW6B95-D3(BJ)": 46.4, "PBE0-D3(BJ)": 40.7, "r²SCAN-D4": 54.6}], "agreement": {"margin": 4.0, "all methods": {"on_each_member's_sign": {"agree": 5, "disagree": 1, "too_close_to_tell": 2}, "on_each_pair's_order": {"agree": 26, "disagree": 0, "too_close_to_tell": 2}}, "PW6B95-D3(BJ) against ωB97M-V": {"on_each_member's_sign": {"agree": 6, "disagree": 0, "too_close_to_tell": 2}, "on_each_pair's_order": {"agree": 27, "disagree": 0, "too_close_to_tell": 1}, "mean_difference": -11.2, "mean_absolute_difference_as_percent_of_the_mean_size": 26.9, "mean_absolute_difference_in_changes_between_members_as_percent_of_their_mean_size": 4.8}, "PBE0-D3(BJ) against ωB97M-V": {"on_each_member's_sign": {"agree": 6, "disagree": 0, "too_close_to_tell": 2}, "on_each_pair's_order": {"agree": 27, "disagree": 0, "too_close_to_tell": 1}, "mean_difference": -14.9, "mean_absolute_difference_as_percent_of_the_mean_size": 35.8, "mean_absolute_difference_in_changes_between_members_as_percent_of_their_mean_size": 4.6}, "r²SCAN-D4 against ωB97M-V": {"on_each_member's_sign": {"agree": 5, "disagree": 0, "too_close_to_tell": 3}, "on_each_pair's_order": {"agree": 26, "disagree": 0, "too_close_to_tell": 2}, "mean_difference": 0.237, "mean_absolute_difference_as_percent_of_the_mean_size": 14.4, "mean_absolute_difference_in_changes_between_members_as_percent_of_their_mean_size": 13.2}}}, {"quantity": "the enthalpy of the fastest path's highest saddle over the free reactants at 298 K, in kJ/mol", "methods_and_checks": ["Single points in def2-TZVPD in PySCF, on ωB97X-D3(BJ) structures (or in a few cases ωB97X-V's) that the learned potential OrbMol-v2 proposed, with harmonic thermal terms. Each is one reaction of free molecules in the gas, which was listed by rule, and the pair may react faster in another way. Against measurements on small molecules, ωB97M-V missed three of our five marks. Its reaction enthalpies are off by 7 kJ/mol on average (8%) in 27 cases with no transition metal, which passed, and by 20 (24%) in 14 with one, which missed. Its 16 rates of abstraction are off threefold on average, which passed. Its 12 other rates are off twentyfold, and their changes between like cases by 106%, which missed. The worst are its only two of transition metals: Ti(NMe2)4 with NH3 is ten million times too slow, for no known reason, and Fe(CO)4 with H2, which changes spin, 20,000 times too fast. Its 20 activation energies are off by 7 kJ/mol (42%), which missed. In that order CCSD(T), which lacks that Ti case, is off by 6%, 16%, elevenfold, eightfold and 21%. Four more cases have no calculated rate. Nearly all the rates are of silanes and germanes, and none is of Mo, W, Ru, Rh or Ir, nor of an exchange between centres, a silylation, an addition to an oxo or a transfer of O."], "members": [{"member": "Cu(Me-amd) + BH3 → CuH + BH2N(C(CH3)(NCH3))(CH3) (Me-amd is N,N'-dimethylacetamidinate, C4H9N2)", "note": "Its own record has doubts.", "ωB97M-V": -221.9, "PW6B95-D3(BJ)": -227.1, "PBE0-D3(BJ)": -240.5, "r²SCAN-D4": -267.5}, {"member": "Ir(Me-amd)(CO)2 + BH3 → IrH(CO)2 + BH2N(C(CH3)(NCH3))(CH3) (Me-amd is N,N'-dimethylacetamidinate, C4H9N2)", "note": "Its own record has doubts.", "ωB97M-V": -101.5, "PW6B95-D3(BJ)": -99.9, "PBE0-D3(BJ)": -108.8, "r²SCAN-D4": -104.4}, {"member": "Rh(Me-amd)(CO)2 + BH3 → RhH(CO)2 + BH2N(C(CH3)(NCH3))(CH3) (Me-amd is N,N'-dimethylacetamidinate, C4H9N2)", "note": "Its own record has doubts.", "ωB97M-V": -122.2, "PW6B95-D3(BJ)": -114.9, "PBE0-D3(BJ)": -121.5, "r²SCAN-D4": -114.4}, {"member": "Ru(Me-amd)2(CO)2 + BH3 → RuH(Me-amd)(CO)2 + BH2N(C(CH3)(NCH3))(CH3) (Me-amd is N,N'-dimethylacetamidinate, C4H9N2)", "note": "Its own record has doubts.", "ωB97M-V": -82.1, "PW6B95-D3(BJ)": -71.2, "PBE0-D3(BJ)": -75.0, "r²SCAN-D4": -72.2}, {"member": "Sc(Me-amd)3 + BH3 → ScH(Me-amd)2 + BH2N(C(CH3)(NCH3))(CH3) (Me-amd is N,N'-dimethylacetamidinate, C4H9N2)", "note": "Its own record has doubts.", "ωB97M-V": -6.4, "PW6B95-D3(BJ)": -0.3, "PBE0-D3(BJ)": 2.5, "r²SCAN-D4": 6.5}, {"member": "Sc(Me-amd)Cp2 + BH3 → ScHCp2 + BH2N(C(CH3)(NCH3))(CH3) (Me-amd is N,N'-dimethylacetamidinate, C4H9N2) (Cp is cyclopentadienyl, C5H5)", "note": "Its own record has doubts.", "ωB97M-V": 40.2, "PW6B95-D3(BJ)": 34.9, "PBE0-D3(BJ)": 39.9, "r²SCAN-D4": 44.2}], "agreement": {"margin": 4.0, "all methods": {"on_each_member's_sign": {"agree": 5, "disagree": 1}, "on_each_pair's_order": {"agree": 15, "disagree": 0}}, "PW6B95-D3(BJ) against ωB97M-V": {"on_each_member's_sign": {"agree": 5, "disagree": 0, "too_close_to_tell": 1}, "on_each_pair's_order": {"agree": 15, "disagree": 0}, "mean_difference": 2.57, "mean_absolute_difference_as_percent_of_the_mean_size": 6.3, "mean_absolute_difference_in_changes_between_members_as_percent_of_their_mean_size": 7.3}, "PBE0-D3(BJ) against ωB97M-V": {"on_each_member's_sign": {"agree": 5, "disagree": 0, "too_close_to_tell": 1}, "on_each_pair's_order": {"agree": 15, "disagree": 0}, "mean_difference": -1.58, "mean_absolute_difference_as_percent_of_the_mean_size": 7.5, "mean_absolute_difference_in_changes_between_members_as_percent_of_their_mean_size": 10.8}, "r²SCAN-D4 against ωB97M-V": {"on_each_member's_sign": {"agree": 5, "disagree": 1}, "on_each_pair's_order": {"agree": 15, "disagree": 0}, "mean_difference": -2.32, "mean_absolute_difference_as_percent_of_the_mean_size": 14.5, "mean_absolute_difference_in_changes_between_members_as_percent_of_their_mean_size": 20.0}}}]}